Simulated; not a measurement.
{"film": "amorphous Sn–Zn oxide (Sn:Zn = 1:1)", "defect": "one H in an oxygen vacancy", "series": "Single H atoms in oxygen vacancies in amorphous Sn–Zn oxide (Sn:Zn = 1:1), from site to site", "method": "Plane-wave PAW DFT in our DFT code, at the one k-point (¼, ¼, ¼) and at the film's own fixed lattice. r²SCAN found the structures, with the middle of a smooth cutoff at 330 eV in the searches and then at 540 eV. HSE06, DD-PBE0 and HISS are single points at those structures, at 510 eV. DD-PBE0 has 1/ε∞ = 0.263 of exact exchange, by the film's calculated ε∞, and HISS is a double range-separated hybrid. An even number of electrons was relaxed without spin, and then tested for a lower magnetic state in r²SCAN, but in the hybrids only at saddles with a narrow gap. \"HSE06, relaxed\" is no single point, but has each structure converged again in HSE06. At each charge DFT relaxed starting structures about the site, and for a full shell that stayed there a learned potential proposed more. The lowest form at the site was taken, which needn't be the lowest in the cell. Where hops were searched, it then settled, step by step, into any lower minimum that it reaches with its electrons kept, either over less than 0.2 eV or, if that minimum is no hop away, by a way no higher than its lowest hop. Values are for the settled form unless they say otherwise. Only forms with the H on metal were searched, and a hydroxyl beside trapped electrons may lie lower, as one did by 1.1 eV in r²SCAN in a cell of amorphous SnO₂. Further electrons count as the defect's if a metal within 4.2 Å of the H has a good share of them, so their trap may be a new bond beside it. Some starts at −1 moved metals, an O or the H by 1 to 3 Å to make room for one, and how fast such a form arises is unknown. The learned potential followed up only the first round of those starts, and only where that gave a new or lower form. A hop moves an O or H by over 1.5 Å to another site, or changes what an H is bonded to. It keeps any trapped electrons at every minimum and saddle on its way, and in r²SCAN has a barrier back of at least 0.15 eV. Its barrier is r²SCAN's highest saddle over the start, with no zero-point energy or correction for images. Where it has several, those within 0.1 eV of that one were tested too, and some lower ones, as where its prefactor is large. Its rate adds the waiting time over any of them that lengthens the wait by a quarter or more in some method. An untested one may still be the slowest. A rate is along that one way, and counts no time in any minimum but the start. A hop's end may fall further. A single hop may be undone, so these aren't the activation energies of diffusion. Climbing-image nudged elastic bands (NEBs) ran towards the likeliest neighbouring minima. A saddle was sought at each hump, and any that converged was relaxed down both sides, until saddles, or NEBs with no hump, joined the two ends, or a few rounds had run. The lowest hops found are given, with each sort of end in turn. Rates are from harmonic transition-state theory with quantum modes and no thermal expansion, times Skodje and Truhlar's tunnelling factor for a parabolic barrier. A prefactor is one saddle's rate divided by exp(−barrier/kT), so it includes the zero-point energy, which the barrier leaves out. Every method's rate has r²SCAN's prefactor, in which any other mode within 15 cm⁻¹ of zero counts as 15. The modes are the whole cell's, at the lower cutoff. Structures and charges are r²SCAN's. A metal counts as bonded to O and to H within 2.6 and 2.35 Å for Sn and 2.5 and 2.25 Å for Zn. A bond to O is broken or made if it passes that by 0.15 Å on both sides. Coordinates are in Å from the O, the vacant site, the H or the middle of two H.", "film's_making": "The film is modelled by 6 cubic and periodic cells of 155 atoms, with no surface and no hydrogen of their own. They're fully oxidised (Sn at +4, Zn at +2), so no cation dopes them, and they have no carriers. A learned potential cooled each from a melt, at 30 K/ps from 1,900 to 700 K, at no pressure. Its cations began mixed at random, and cells so small can't show whether they would separate. r²SCAN relaxed the cells to zero pressure, though a cube keeps a shear stress, mostly of 1 to 2 GPa, and aged them: it put a vacancy (neutral, and +2) or a proton at each O, or a hydride beside each metal atom, relaxed, undid that and relaxed again, and kept forms that were over 0.04 eV lower with no O–O or metal–metal bond. A wider search can still find lower ones. A sputtered or ALD film isn't made so, and its structure may differ.", "known_errors": "A random sample of defects was repeated, across some tens of amorphous oxides of In or Sn with various other cations. At the same structures, 55 r²SCAN barriers differed in VASP by 0.04 eV (root mean square; 5% of their mean). Against the RPA at the same structures, 227 barriers differed by 14% of their mean in r²SCAN, 8% in HSE06, 7% in DD-PBE0 and 18% in HISS (root mean squares). On average r²SCAN's were 7% lower, and HISS's 7% higher. The following tests are of the same methods in amorphous In–Ga–Zn oxides, and not in this film. At 34 sites r²SCAN's search was repeated with twice the effort and another seed. Of their 50 lowest barriers, 37 stayed within 0.05 eV. The rest moved by a median of 24%, and three several-fold, mostly as the defect began in another form. At the full cutoff and with opposite finite differences, 12 hops' r²SCAN prefactors moved by 0.08 of a decade (root mean square; 20%), but the harmonic approximation itself wasn't tested. Converged again in cells eight times as large, in r²SCAN at the lower cutoff, 61 barriers moved by 0.10 eV (root mean square; 12% of their mean), and most where the defect rearranges the film widely. Nine more had saddles whose filled level lay over r²SCAN's conduction edge or within 0.3 eV of it, and at least four of those ionised. Even with their electrons kept at the defect, the nine fell by 25% on average (17% in HSE06 at those structures), and two by over 75%.", "lab_check": "Nothing that this method gives for defects in this film has been checked against measurements. Against six measured amorphous oxides with Sn or Mg, HSE06's gaps were on average 31% too narrow, and HISS's and DD-PBE0's 12 and 15% off (root mean squares). What follows is of the same method in oxides of In, Ga and Zn alone. We found no measured barrier or rate that is known to be this defect's, so these values are unchecked. Models of films' anneals and transistors' drift that were built on like calculations have missed their tests against measurements.", "cell": {"atoms": "Sn31 Zn31 O93", "side_Å": 12.42, "film's_density_g/cm³": 6.2}, "site": "cell 4, site 94 (Sn2Zn), an O that was chosen at random, apart from its cell's others", "charges": [{"charge": "+1", "start": {"vacant_O_site_in_the_perfect_film": {"its_metals_(and_how_many_O_each_has)": "Sn at 1.98 Å (5 O), Zn at 2.07 Å (5 O), Sn at 2.18 Å (6 O)", "Bader_charge_e": -1.28, "electron's_potential_energy_over_the_mean_at_O_eV": -0.08}, "hydrogen_is": "H on metal", "hydrogen": [{"nearest_O_Å": 2.645, "its_metals": "Sn at 1.74 Å (4 O)", "Bader_charge_e": -0.37}]}, "search": "36 relaxations at neighbouring places, 28 NEBs and 35 saddles", "hops": [{"hop": "from H on metal to a hydroxyl", "saddles_on_the_way": 1, "H_moves_Å": [2.57], "film's_change": {"furthest_move": "Zn by 0.86 Å", "move_over_0.5_Å": "2 Zn", "bonds_broken": "4 Zn–O", "bonds_made": "1 Sn–O and 2 Zn–O"}, "saddle": {"its_unstable_mode_moves_most": "H", "hydrogen": [{"nearest_O_Å": 1.437, "next_O_Å": 2.7, "between_those_O_Å": 2.6, "nearest_O's_metals": "Sn at 1.97 Å (5 O), Zn at 2.03 Å (4 O), Zn at 2.17 Å (4 O)", "its_metals": "Sn at 1.85 Å (4 O)", "Bader_charge_e": 0.03}], "atoms_within_3.5_Å_of_the_moving_H_xyz": "H 0.00 0.00 0.00; O -0.66 0.66 -1.09; Sn 0.31 -0.89 1.60; Zn 0.33 2.30 -0.08; Sn -0.67 -0.83 -2.38; Zn -2.57 0.48 -0.44; O -1.30 2.18 0.92; O -0.68 -2.67 0.94; O 1.39 0.71 2.63; O -2.57 -1.20 -1.53; O -0.96 -0.21 3.10; O 1.34 2.44 -1.69; O -3.01 -0.02 1.36; O 0.13 -2.57 -2.08", "imaginary_wavenumber_cm⁻¹": 749}, "end": {"hydrogen_is": "a hydroxyl", "hydrogen": [{"nearest_O_Å": 0.995, "next_O_Å": 1.62, "between_those_O_Å": 2.58, "nearest_O's_metals": "Zn at 1.99 Å (4 O), Sn at 2.03 Å (5 O)", "Bader_charge_e": 0.62}], "trapped_electrons": {"of_the_highest_filled_level": "Sn with 4 O has 33% (and gains 1.02 e)"}}, "end_over_the_start_eV": {"r²SCAN": -0.4, "HSE06": -0.51, "DD-PBE0": -0.5, "HISS": -0.47, "HSE06, relaxed": -0.5}, "barrier_eV": {"r²SCAN": 0.85, "HSE06": 0.83, "DD-PBE0": 0.85, "HISS": 1.0, "HSE06, relaxed": 0.82}, "barrier's_range_across_methods": {"eV": 0.18, "percent_of_their_mean": 20}, "zero-point_change_eV": -0.06, "rates": {"100 °C": {"prefactor_THz": 120.0, "log10_of_the_rate_per_second": {"r²SCAN": 2.7, "HSE06": 2.8, "DD-PBE0": 2.6, "HISS": 0.6, "HSE06, relaxed": 3.0}, "range_in_decades": 2.4, "H's_rate_over_D's": 2.0}, "250 °C": {"prefactor_THz": 72.0, "log10_of_the_rate_per_second": {"r²SCAN": 5.7, "HSE06": 5.8, "DD-PBE0": 5.7, "HISS": 4.2, "HSE06, relaxed": 5.9}, "range_in_decades": 1.7, "H's_rate_over_D's": 1.7}, "400 °C": {"prefactor_THz": 57.0, "log10_of_the_rate_per_second": {"r²SCAN": 7.4, "HSE06": 7.5, "DD-PBE0": 7.4, "HISS": 6.3, "HSE06, relaxed": 7.6}, "range_in_decades": 1.3, "H's_rate_over_D's": 1.5}}}, {"hop": "from H on metal to a hydroxyl", "saddles_on_the_way": 1, "H_moves_Å": [2.8], "film's_change": {"furthest_move": "O by 0.35 Å"}, "saddle": {"its_unstable_mode_moves_most": "H", "hydrogen": [{"nearest_O_Å": 1.508, "its_metals": "Sn at 1.86 Å (4 O)", "Bader_charge_e": 0.01}], "atoms_within_3.5_Å_of_the_moving_H_xyz": "H 0.00 0.00 0.00; O 0.55 -1.31 -0.49; Sn -1.07 0.64 1.37; Zn 2.00 0.17 -1.13; O -2.26 -1.04 0.76; Sn -1.49 -2.19 -0.68; O -0.37 -0.61 2.73; O -1.47 -0.94 -2.27; O 2.91 0.49 0.66; O -0.09 2.29 2.35; Sn 1.34 -3.04 0.41; O 1.88 1.97 -1.98; Sn -2.16 0.87 -2.57", "imaginary_wavenumber_cm⁻¹": 1086}, "end": {"hydrogen_is": "a hydroxyl", "hydrogen": [{"nearest_O_Å": 0.993, "next_O_Å": 1.92, "between_those_O_Å": 2.89, "nearest_O's_metals": "Sn at 2.14 Å (5 O), Zn at 2.15 Å (4 O), Sn at 2.54 Å (6 O)", "Bader_charge_e": 0.59}], "trapped_electrons": {"of_the_highest_filled_level": "Sn with 4 O has 33% (and gains 1.03 e), Zn with 4 O has 4% (and gains 0.05 e)", "closest_of_those_metals": "Sn–Zn at 3.20 Å, against 3.36 in the perfect film"}}, "end_over_the_start_eV": {"r²SCAN": -0.36, "HSE06": -0.39, "DD-PBE0": -0.38, "HISS": -0.24, "HSE06, relaxed": -0.39}, "barrier_eV": {"r²SCAN": 1.08, "HSE06": 1.17, "DD-PBE0": 1.19, "HISS": 1.38, "HSE06, relaxed": 1.16}, "barrier's_range_across_methods": {"eV": 0.3, "percent_of_their_mean": 25}, "zero-point_change_eV": -0.06, "rates": {"100 °C": {"prefactor_THz": 100.0, "log10_of_the_rate_per_second": {"r²SCAN": -0.6, "HSE06": -1.8, "DD-PBE0": -2.1, "HISS": -4.7, "HSE06, relaxed": -1.7}, "range_in_decades": 4.1, "H's_rate_over_D's": 2.7}, "250 °C": {"prefactor_THz": 46.0, "log10_of_the_rate_per_second": {"r²SCAN": 3.3, "HSE06": 2.4, "DD-PBE0": 2.2, "HISS": 0.3, "HSE06, relaxed": 2.4}, "range_in_decades": 2.9, "H's_rate_over_D's": 1.9}, "400 °C": {"prefactor_THz": 33.0, "log10_of_the_rate_per_second": {"r²SCAN": 5.4, "HSE06": 4.8, "DD-PBE0": 4.6, "HISS": 3.2, "HSE06, relaxed": 4.8}, "range_in_decades": 2.3, "H's_rate_over_D's": 1.7}}}, {"hop": "from H on metal to a hydroxyl", "saddles_on_the_way": 1, "H_moves_Å": [2.15], "film's_change": {"furthest_move": "O by 0.37 Å", "bonds_made": "1 Sn–O"}, "saddle": {"its_unstable_mode_moves_most": "H", "hydrogen": [{"nearest_O_Å": 1.562, "its_metals": "Sn at 2.10 Å (4 O)", "Bader_charge_e": 0.03}], "atoms_within_3.5_Å_of_the_moving_H_xyz": "H 0.00 0.00 0.00; O 1.12 0.33 -1.04; Sn -1.04 -0.74 1.67; Zn 1.71 -1.56 -0.50; Zn -1.39 2.37 0.19; Zn 2.17 1.84 -0.29; O -0.34 2.54 -1.37; O -0.11 0.78 2.89; O 0.44 -3.07 -0.08; O 2.67 -1.07 1.22; O -2.64 1.11 -1.30; Sn 0.46 1.39 -2.91; Sn -2.39 -0.69 -2.11; O -0.70 -0.21 -3.20; O -2.24 -2.41 1.12; O -1.63 -2.47 -1.82", "imaginary_wavenumber_cm⁻¹": 1243}, "end": {"hydrogen_is": "a hydroxyl", "hydrogen": [{"nearest_O_Å": 0.973, "next_O_Å": 2.29, "between_those_O_Å": 2.67, "nearest_O's_metals": "Zn at 2.05 Å (4 O), Zn at 2.26 Å (4 O), Sn at 2.30 Å (6 O)", "Bader_charge_e": 0.54}], "trapped_electrons": {"of_the_highest_filled_level": "Sn with 4 O has 31% (and gains 1.02 e)"}}, "end_over_the_start_eV": {"r²SCAN": -0.41, "HSE06": -0.48, "DD-PBE0": -0.47, "HISS": -0.36, "HSE06, relaxed": -0.48}, "barrier_eV": {"r²SCAN": 1.09, "HSE06": 1.21, "DD-PBE0": 1.24, "HISS": 1.51, "HSE06, relaxed": 1.21}, "barrier's_range_across_methods": {"eV": 0.42, "percent_of_their_mean": 34}, "zero-point_change_eV": -0.09, "rates": {"100 °C": {"prefactor_THz": 930.0, "log10_of_the_rate_per_second": {"r²SCAN": 0.3, "HSE06": -1.4, "DD-PBE0": -1.8, "HISS": -5.4, "HSE06, relaxed": -1.4}, "range_in_decades": 5.7, "H's_rate_over_D's": 4.0}, "250 °C": {"prefactor_THz": 280.0, "log10_of_the_rate_per_second": {"r²SCAN": 4.0, "HSE06": 2.7, "DD-PBE0": 2.5, "HISS": -0.1, "HSE06, relaxed": 2.8}, "range_in_decades": 4.0, "H's_rate_over_D's": 2.3}, "400 °C": {"prefactor_THz": 170.0, "log10_of_the_rate_per_second": {"r²SCAN": 6.1, "HSE06": 5.1, "DD-PBE0": 4.9, "HISS": 3.0, "HSE06, relaxed": 5.2}, "range_in_decades": 3.1, "H's_rate_over_D's": 1.9}}}]}], "note_on_the_runs": "A run of rough relaxations has up to four, with the time of all and the steps of the longest.", "run_times": ["rough r²SCAN relaxations of a search, in our DFT code, 9 runs (155 atoms): 397 to 2,263 s each on 4 vCPUs (AMD EPYC, Intel Xeon).", "rough r²SCAN bands, with their saddles and descents, in our DFT code, 28 runs (155 atoms): 310 to 4,174 s each on 4 vCPUs (AMD EPYC, Intel Xeon).", "r²SCAN saddle search and single point, in our DFT code, 3 runs (155 atoms): 562 to 608 s each on 8 vCPUs (Intel Xeon).", "single points in HSE06, DD-PBE0, HISS, with the search for lower states, in our DFT code, 6 runs (155 atoms): 36 to 45 s each on one H100.", "HSE06 saddle search and single point, in our DFT code, 3 runs (155 atoms): 27 to 37 s each on one H100.", "r²SCAN relaxation and single point, in our DFT code, 3 runs (155 atoms): 310 to 522 s each on 8 vCPUs (Intel Xeon).", "HSE06 relaxation and single point, in our DFT code, 3 runs (155 atoms): 20 to 24 s each on one H100.", "the whole cell's rough r²SCAN force constants, by finite differences, in our DFT code, 4 runs (155 atoms): 155 to 173 s each on one H100."]}